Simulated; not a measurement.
{"series": "The slip by 1/2[1 -1 0] on (1 1 1), in the shuffle set in zinc-blende GaP, by biaxial strain", "what_changes": "the biaxial strain", "about": "These values are gathered from the members' own records, and the series may have further members that aren't given here. A pair of members is compared in the methods that have both. The methods disagree on it if two put it in opposite orders, each by more than any stated margin, and it's otherwise too close to tell if one is within that margin. Signs are counted likewise. A percentage is null where the mean size is within the margin. Agreement between methods doesn't show that they're right.", "quantities": [{"quantity": "the highest energy on the straight path, in mJ/m²", "methods_and_checks": [{"for": ["−2% of biaxial strain", "+2% of biaxial strain"], "about": "r²SCAN relaxed a member in the DFT code, with plane waves and PAW, and any other functional is a single point on that structure, scaled to its own volume but for HSE06 and TASK. The strain lies in the fault's plane, and the crystal is free along the normal. The energy of slip hasn't been checked against measurements. The effect of strain or of carriers hasn't been checked against measurements."}, {"for": ["none"], "about": "r²SCAN relaxed a member in the DFT code, with plane waves and PAW, and any other functional is a single point on that structure, scaled to its own volume but for HSE06 and TASK. The energy of slip hasn't been checked against measurements."}], "members": [{"member": "−2% of biaxial strain", "r2SCAN": 1545.0, "HSE06": 1532.0, "PBEsol": 1328.0, "LDA": 1382.0}, {"member": "none", "r2SCAN": 1587.0, "HSE06": 1580.0, "PBEsol": 1381.0, "LDA": 1435.0}, {"member": "+2% of biaxial strain", "r2SCAN": 1619.0, "HSE06": 1617.0, "PBEsol": 1419.0, "LDA": 1474.0}], "agreement": {"margin": 5.0, "all methods": {"on_each_member's_sign": {"agree": 3, "disagree": 0}, "on_each_pair's_order": {"agree": 3, "disagree": 0}}, "HSE06 against r2SCAN": {"on_each_member's_sign": {"agree": 3, "disagree": 0}, "on_each_pair's_order": {"agree": 3, "disagree": 0}, "mean_difference": -7.33, "mean_absolute_difference_as_percent_of_the_mean_size": 0.5, "mean_absolute_difference_in_changes_between_members_as_percent_of_their_mean_size": 14.9}, "PBEsol against r2SCAN": {"on_each_member's_sign": {"agree": 3, "disagree": 0}, "on_each_pair's_order": {"agree": 3, "disagree": 0}, "mean_difference": -208.0, "mean_absolute_difference_as_percent_of_the_mean_size": 13.1, "mean_absolute_difference_in_changes_between_members_as_percent_of_their_mean_size": 23.0}, "LDA against r2SCAN": {"on_each_member's_sign": {"agree": 3, "disagree": 0}, "on_each_pair's_order": {"agree": 3, "disagree": 0}, "mean_difference": -153.0, "mean_absolute_difference_as_percent_of_the_mean_size": 9.7, "mean_absolute_difference_in_changes_between_members_as_percent_of_their_mean_size": 24.3}}}, {"quantity": "the highest energy on the path that relaxes sideways, in mJ/m²", "methods_and_checks": [{"for": ["−2% of biaxial strain", "+2% of biaxial strain"], "about": "r²SCAN relaxed a member in the DFT code, with plane waves and PAW, and any other functional is a single point on that structure, scaled to its own volume but for HSE06 and TASK. The strain lies in the fault's plane, and the crystal is free along the normal. The energy of slip hasn't been checked against measurements. The effect of strain or of carriers hasn't been checked against measurements."}, {"for": ["none"], "about": "r²SCAN relaxed a member in the DFT code, with plane waves and PAW, and any other functional is a single point on that structure, scaled to its own volume but for HSE06 and TASK. The energy of slip hasn't been checked against measurements."}], "members": [{"member": "−2% of biaxial strain", "r2SCAN": 1424.0, "HSE06": 1414.0, "PBEsol": 1206.0, "LDA": 1254.0}, {"member": "none", "r2SCAN": 1470.0, "HSE06": 1466.0, "PBEsol": 1263.0, "LDA": 1313.0}, {"member": "+2% of biaxial strain", "r2SCAN": 1503.0, "HSE06": 1504.0, "PBEsol": 1305.0, "LDA": 1355.0}], "agreement": {"margin": 5.0, "all methods": {"on_each_member's_sign": {"agree": 3, "disagree": 0}, "on_each_pair's_order": {"agree": 3, "disagree": 0}}, "HSE06 against r2SCAN": {"on_each_member's_sign": {"agree": 3, "disagree": 0}, "on_each_pair's_order": {"agree": 3, "disagree": 0}, "mean_difference": -4.33, "mean_absolute_difference_as_percent_of_the_mean_size": 0.3, "mean_absolute_difference_in_changes_between_members_as_percent_of_their_mean_size": 13.9}, "PBEsol against r2SCAN": {"on_each_member's_sign": {"agree": 3, "disagree": 0}, "on_each_pair's_order": {"agree": 3, "disagree": 0}, "mean_difference": -208.0, "mean_absolute_difference_as_percent_of_the_mean_size": 14.2, "mean_absolute_difference_in_changes_between_members_as_percent_of_their_mean_size": 25.3}, "LDA against r2SCAN": {"on_each_member's_sign": {"agree": 3, "disagree": 0}, "on_each_pair's_order": {"agree": 3, "disagree": 0}, "mean_difference": -158.0, "mean_absolute_difference_as_percent_of_the_mean_size": 10.8, "mean_absolute_difference_in_changes_between_members_as_percent_of_their_mean_size": 27.8}}}]}